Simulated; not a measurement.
{"reaction": "WO(CH3O)F3 + CH3OH → WO(CH3O)2F2 + HF", "what": "Protolysis in the gas: the CH3O of CH3OH takes the place of F on W, and that leaves with its H.", "about": "One reaction of two uncharged molecules in the gas. The first is a precursor for atomic layer or chemical vapour deposition, a fragment of one or the product of its earlier exchanges, and the other a co-reactant, etchant, by-product or radical that it may meet. Such reactions run where doses overlap, and are only analogues of those on a surface. The reaction was listed by rule, so the same pair may react faster in another way, and its molecules may never have been made. Each is taken as a monomer, though some, such as BH3 and many of Al's, dimerise. Formulas show which atoms are joined, and no multiple bonds.", "method": {"program": "PySCF 2.15.1, in Gaussian basis sets with density fitting. Elements beyond Kr have scalar-relativistic core potentials, and lighter ones no relativity.", "search": "The learned potential OrbMol-v2 searched each molecule's shapes, conformers and spins. It sought the path from random guesses with the bonds half made, and by drawing the free molecules together, and followed each saddle down on both sides. Isomers of one complex are taken to interconvert freely.", "structures": "The lowest few forms of each molecule and the lowest path's saddles were relaxed in ωB97X-D3(BJ), in def2-TZVP with def2-SVP on C and H. So were that path's intermediates, and the reactants' complex and the deepest one where the potential binds them by over 34 kJ/mol, in one whole spin. That functional also gave the harmonic vibrations (by finite differences), the dipoles, the Mayer bond orders and the Hirshfeld charges, whose free atoms are spherical, spin-restricted Hartree–Fock ones.", "energies": "Single points on those structures in def2-TZVPD, with no counterpoise correction. ωB97M-V is the main method, and each molecule has the spin that is lowest in it. Open shells are unrestricted, and so is a singlet saddle, pair's complex or molecule with a partly filled d shell, where ωB97X-D3(BJ) finds that lower. Those states were tested for stability only in that functional, from which the others start. The d⁰ molecules of Cr, Ru and Os were tested too, unless a doubt says otherwise, but are taken as open shells only where all four functionals prefer that by 8 kJ/mol or more, since exact exchange favours it. Other singlet molecules are restricted and untested. r²SCAN has no exact exchange, and usually puts barriers too low. Spin–orbit coupling is left out, but for the levels of free O, OH and halogen atoms, which are from separate first-order PBE0 runs in our DFT code.", "CCSD(T)": "On restricted Hartree–Fock orbitals with a frozen core, in def2-TZVPP, plus MP2's change on going to def2-QZVPP. It isn't extrapolated to a complete basis. Transition metals' outer s and p shells, and the d shells of Ga to Br and In to I, are correlated in these valence bases with no counterpoise correction, which overbinds their saddles and complexes (by up to 26 kJ/mol, or 39%, in a few tests in MP2).", "thermal_terms": "Ideal gases at 1 bar, of rigid rotors with unscaled harmonic vibrations, each in one conformer. The entropy of modes under about 100 cm⁻¹ is damped by Grimme's formula. All the methods share these terms.", "rates": "Transition-state theory from the free reactants over each saddle, with Eckart's tunnelling. That is in series with their meeting, as hard spheres 5 Å across, and with the products' parting, by detailed balance with such a meeting (or for a single product, with its falling apart at kT/h). They're forward rates, in the limit of high pressure, with any complex in a steady state. An error of 10 kJ/mol changes one eightfold at 300 °C. The shared entropies' error can be tenfold too, and isn't in the spread."}, "known_errors": ["Against measurements on small molecules, ωB97M-V missed three of our five marks. Its reaction enthalpies are off by 7 kJ/mol on average (8%) in 27 cases with no transition metal, which passed, and by 20 (24%) in 14 with one, which missed. Its 16 rates of abstraction are off threefold on average, which passed. Its 12 other rates are off twentyfold, and their changes between like cases by 106%, which missed. The worst are its only two of transition metals: Ti(NMe2)4 with NH3 is ten million times too slow, for no known reason, and Fe(CO)4 with H2, which changes spin, 20,000 times too fast. Its 20 activation energies are off by 7 kJ/mol (42%), which missed. In that order CCSD(T), which lacks that Ti case, is off by 6%, 16%, elevenfold, eightfold and 21%. Four more cases have no calculated rate. Nearly all the rates are of silanes and germanes, and none is of Mo, W, Ru, Rh or Ir, nor of an exchange between centres, a silylation, an addition to an oxo or a transfer of O.", "In 47 random cases with a rate, most of them small, a separate search from other random starts gave one over ten times higher in 1 (2%), by 300,000 times, and over ten times lower in 2.", "DFT refines only the potential's lowest saddle for a stage, unless that fails. "], "molecules": {"WO(CH3O)F3": {"spin": "singlet", "reacting_bonds": ["W–F 1.86 Å, order 0.98"], "charges_e": ["W +0.95"], "dipole_D": 4.03, "symmetry_number": 1}, "CH3OH": {"spin": "singlet", "reacting_bonds": ["H–O 0.96 Å, order 0.98"], "dipole_D": 1.78, "symmetry_number": 1}, "WO(CH3O)2F2": {"spin": "singlet", "reacting_bonds": ["W–O 1.86 Å, order 1.12"], "charges_e": ["W +0.92"], "dipole_D": 3.63, "symmetry_number": 1}, "HF": {"spin": "singlet", "reacting_bonds": ["H–F 0.93 Å, order 0.97"], "dipole_D": 1.9, "symmetry_number": 1}}, "reaction_enthalpy_at_298_K_kJ_mol": {"ωB97M-V": 11.8, "PW6B95-D3(BJ)": 8.9, "PBE0-D3(BJ)": 9.5, "r²SCAN-D4": 13.8, "CCSD(T)": 3.6, "range": "10.2 kJ/mol, 107% of their mean size", "signs": "agree"}, "of_which_zero_point_kJ_mol": -5.7, "reaction_entropy_at_298_K_J_mol_K": -24.2, "ωB97M-V_reaction_free_energy_at_1_bar_kJ_mol": {"100 °C": 21.1, "200 °C": 23.7, "300 °C": 26.2, "400 °C": 28.6}, "paths": [{"whole_spin": "singlet", "tries": 176, "path": "The lowest found. A lower one may exist.", "stages": [{"saddle_between": "the reactants' complex and the products' complex, by descents on the potential, whose saddle is like this one", "imaginary_mode_cm-1": "566i", "enthalpy_over_the_free_reactants_at_298_K_kJ_mol": {"ωB97M-V": -12.4, "PW6B95-D3(BJ)": -6.6, "PBE0-D3(BJ)": -10.2, "r²SCAN-D4": -18.7, "CCSD(T)": -17.2, "range": "12.1 kJ/mol, 93% of their mean size", "signs": "agree"}, "of_which_zero_point_kJ_mol": -2.9, "entropy_at_298_K_J_mol_K": -183.6, "parting": ["W–F 2.27 Å, order 0.35", "H–O 1.22 Å, order 0.46"], "forming": ["W–O 2.03 Å, order 0.70", "H–F 1.16 Å, order 0.49"], "charge_on_the_first_reactants_atoms_e": -0.11, "structure_Å": "W 0.00 0.00 0.00; C 0.10 1.41 -2.65; H -0.59 2.21 -2.34; H 0.91 1.83 -3.26; H -0.45 0.65 -3.22; O 0.68 0.82 -1.49; F -1.99 -0.22 -1.07; F -0.83 1.61 0.53; F 0.19 -1.73 -0.68; O 1.26 0.01 1.11; C -2.04 -0.36 2.30; H -1.25 -0.46 3.05; H -2.36 0.69 2.22; H -2.90 -0.99 2.58; O -1.54 -0.82 1.04; H -2.14 -0.61 0.01"}], "lowest_complexes_found": [{"what": "the reactants' complex", "enthalpy_over_the_free_reactants_at_298_K_kJ_mol": {"ωB97M-V": -82.2, "PW6B95-D3(BJ)": -76.0, "PBE0-D3(BJ)": -72.4, "r²SCAN-D4": -78.6, "range": "9.8 kJ/mol, 13% of their mean size", "signs": "agree"}, "entropy_at_298_K_J_mol_K": -171.6, "parting": ["W–F 1.89 Å, order 0.93", "H–O 0.97 Å, order 0.94"], "forming": ["W–O 2.40 Å, order 0.23", "H–F 2.34 Å, order 0.00"], "charge_on_the_first_reactants_atoms_e": -0.2}]}], "rates": {"°C": [100, 200, 300, 400], "log10_rate_constant_cm3_per_molecule_and_s": {"ωB97M-V": [-14.3, -14.5, -14.5, -14.6], "PW6B95-D3(BJ)": [-15.1, -15.1, -15.1, -15.0], "PBE0-D3(BJ)": [-14.6, -14.7, -14.7, -14.7], "r²SCAN-D4": [-13.5, -13.8, -14.0, -14.1], "CCSD(T)": [-13.6, -13.9, -14.1, -14.2], "range": [1.6, 1.3, 1.1, 0.9]}, "ωB97M-V_log10_chance_per_collision": [-4.9, -5.1, -5.2, -5.3], "ωB97M-V_limited_at_300_°C_by": "a saddle", "ωB97M-V_tunnelling_factor_at_the_highest_saddle": [1.0, 1.0, 1.0, 1.0]}, "doubts": ["Some of these results are doubtful; see the notes after them."], "notes_on_the_results": {"doubts": ["Its highest saddle lies below the free reactants in electronic energy, where transition-state theory overstates the rate. No barrier was sought on the way into the complex before it."]}, "run_times": ["search over shapes, conformers and spins, with the learned potential OrbMol-v2, 4 runs (2 to 14 atoms): 12 to 77 s each on 4 vCPUs (AMD EPYC, Intel Xeon).", "ωB97X-D3(BJ) relaxations and vibrations, and single points in four functionals, in PySCF, 2 runs (10 to 14 atoms): 612 to 1,989 s each on 8 vCPUs (AMD EPYC, Intel Xeon).", "ωB97X-D3(BJ) relaxations and vibrations, and single points in four functionals, in PySCF, 2 runs (2 to 6 atoms): 10 to 31 s each on 4 vCPUs (AMD EPYC).", "search for a reaction's path, with the learned potential OrbMol-v2, 2 runs (16 atoms): 314 to 490 s each on 16 vCPUs (AMD EPYC, Intel Xeon).", "ωB97X-D3(BJ) saddle search and vibrations, and single points in four functionals, in PySCF (16 atoms): 897 s on 8 vCPUs (AMD EPYC).", "ωB97X-D3(BJ) relaxation of a complex, its vibrations, and single points in four functionals, in PySCF (16 atoms): 2,075 s on 8 vCPUs (AMD EPYC).", "CCSD(T) in a triple-zeta basis, and MP2 in that and a quadruple-zeta one, in PySCF, 2 runs (14 to 16 atoms): 2,449 to 4,165 s each on 32 vCPUs (AMD EPYC).", "CCSD(T) in a triple-zeta basis, and MP2 in that and a quadruple-zeta one, in PySCF (10 atoms): 1,562 s on 16 vCPUs (AMD EPYC).", "CCSD(T) in a triple-zeta basis, and MP2 in that and a quadruple-zeta one, in PySCF, 2 runs (2 to 6 atoms): 4 to 21 s each on 4 vCPUs (AMD EPYC)."]}